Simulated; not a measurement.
{"property": "local vibrational modes of a defect", "host": "zinc-blende ZnS", "formula": "ZnS", "defect": "Na on a site of Zn paired with an interstitial H", "symbol": "Na_Zn–H_i", "charge": "0", "space_group_of_the_host": "F-43m", "series": ["Local modes of an interstitial H paired with another defect, in zinc-blende ZnS", "Local modes of Na_Zn–H_i in zinc-blende ZnS, by charge", "Local modes of Na_Zn–H_i(0) across hosts"], "method": "Every value is calculated by DFT, and not measured, in the plane-wave PAW program VASP 6.6.1, and is in the meta-GGA r²SCAN unless it's under another method's name. The cell has 64 sites, on the lattice of r²SCAN in our DFT code, with a shifted 2×2×2 k-mesh, a cutoff of 500 eV and the PAW files H_GW, Na_pv, S_GW and Zn_GW. Each run began with a rough one in PBEsol. The form and spin that it starts from were the lowest at this charge in HSE06, in a search of many sites, shapes and spins in our DFT code, on an earlier build, in which this charge is stable for some Fermi levels. That leaves out states whose carrier spreads into the host's bands. Such a search misses a lower form in about 4% of cases. r²SCAN relaxed that start, and moved each light atom (H#2 and Na#1) by ±0.02 Å along three axes. The other force constants began as the perfect supercell's in r²SCAN, with guessed springs for new bonds. Those that a local mode needs were then calculated, by further moves along it, until at least 95% of it lay along calculated moves. That analysis is by our own code. To compare methods, r²SCAN, the screened hybrid HSE06 and the GGAs PBEsol and RPBE were each set to relax the defect in a cell of 64 sites with one k-point, and to move it there along the highest of those modes, up to three (only the highest of a degenerate set), allowing for a small change in their shape. All keep that one lattice. Each method's own would change its values. A stretch's anharmonic levels solve Schrödinger's equation on r²SCAN's curve along that mode alone. That leaves out its coupling to bends, rotation and the neighbours' own motion, which matters most for H between two atoms or in a strong hydrogen bond. There is no dispersion term, spin–orbit coupling, temperature or zero-point expansion of the lattice.", "lab_check": "For modes of H, r²SCAN passed a check against 43 measured lines, mostly stretches, in Si, Ge, III–V and II–VI compounds and oxides. Taking the anharmonic fundamental where one is given, it was 3.3% off on average and 12% at worst, and its changes between defects in one host were 15% off, with the right sign in all 61 that were over 3%. Ten of those stretches have only a harmonic value, which was 5% too high on average. With the same anharmonic shifts, HSE06 was about 4% off (mostly too high), PBEsol 6% (mostly too low) and RPBE 3%. For modes of heavier atoms, r²SCAN passed a check against 45 measured lines in semiconductors, with none in an oxide. It found no mode for one. Its harmonic values of the rest were 2.0% off on average and 9% at worst, and its changes between defects in one host were 8% off, with the right sign in 269 of the 270 that were over 3%. HSE06 was about 2% off, and PBEsol and RPBE 3 to 4% too low. Over both H and heavier atoms, 45 isotope shifts were 4.6% off. Most of the measured lines were read in abstracts, reviews and tables, and no mode in a gap of the host's bands was among them.", "known_error": "No larger cell was tried in this host. In silicon, a cell of this size with this k-mesh mostly gave wavenumbers up to 3% lower than one of 216 sites, and another structure for H beside Pt or Ag. Harder PAW files at 950 eV changed 115 defects' modes by 0.5% on average and 7% at most. Moving every atom changed three defects' by at most 0.2%. A mode near a band's edge can count as local in one cell and not in another, and one can be missed if it's weakly localised, above all in a gap, or if it lies mostly on a displaced neighbour. Under 1,000 cm⁻¹ HSE06's values, which come from its forces, are now and then rough. ", "definitions": "A local mode here lies outside the perfect crystal's phonon bands (over 1% above their top, or in a gap and 2.5% clear of them), and has at least 30% of its kinetic energy on the light atoms and their neighbours. The defect's other atoms may have modes of their own, which are given apart, and only where they were calculated and lie over 2% above the bands. The point group is that of the atoms within about 3 Å of the defect, to 0.05 Å. Modes that it makes degenerate are given as one, at their mean, since the cell's shape and its k-points can split them, and can lower the point group too. Wavenumbers are harmonic unless they're called anharmonic, and are for each element's commonest isotope. Whether a mode shows in infrared absorption or Raman scattering isn't calculated. A light atom's force constants and own wavenumbers are with every other atom held, along its three principal axes, and aren't lines of a spectrum. Its quartiles are those of the wavenumbers among which its kinetic energy along that axis is shared once all atoms move. Inside the host's bands these are rough, since they rest mostly on the perfect crystal's force constants, and are no sharp lines. A small v is a vacancy.", "structure_in_r²SCAN": {"shape": "One Na lies between the sites, with 6 S at 2.53 to 3.10 Å, 1 H at 2.75 Å and 3 Zn at 2.81 Å. One H lies between the sites, with 1 S at 1.35 Å. A 4-fold site of Zn is empty, 1.62 Å from the Na and 1.13 Å from the H. Those two atoms are 2.75 Å apart.", "point_group": "C3v", "atoms_Å": {"Na#1": "0.000 0.000 0.000", "H#2": "-1.589 -1.589 1.588", "S#3": "-2.368 -2.368 2.368", "S#4": "0.489 0.489 2.432", "S#5": "0.489 -2.432 -0.489", "S#6": "-2.432 0.489 -0.489", "Zn#7": "-1.091 1.828 -1.828", "Zn#8": "1.828 -1.091 -1.828", "Zn#9": "1.828 1.828 1.091", "S#10": "0.396 0.396 -3.047", "S#11": "0.396 3.047 -0.396", "S#12": "3.046 0.396 -0.396", "Zn#13": "-0.924 -3.659 -1.784", "Zn#14": "-0.924 1.784 3.659", "Zn#15": "-3.659 -0.923 -1.784", "Zn#16": "-0.847 -3.674 3.675", "Zn#17": "1.784 -0.923 3.659"}, "largest_force_left_eV/Å": 0.01}, "electrons_in_r²SCAN": {"net_spin_μB": 0, "least_gap_within_one_spin_at_the_k_point_eV": 3.57, "energies_of_other_net_spins_above_it_unrelaxed_with_64_sites_and_one_k_point_eV": {"2 μB": 3.5}}, "top_of_the_host's_phonon_bands_in_r²SCAN": "352 cm⁻¹, from the force constants of a perfect cell of 216 sites. Those lack the long-range field of the longest longitudinal optical waves, which may lie higher, or in a gap. Without that field a gap among the optical bands can also close, and a mode in it then isn't listed.", "local_modes": [{"r²SCAN_wavenumber_cm⁻¹": 2624, "degeneracy": 1, "lies": "646% above the host's phonon bands", "motion": "It mainly stretches S#3–H#2.", "shares_of_its_kinetic_energy": {"H#2": 0.97, "S#3": 0.03}, "moves_for_a_longest_of_1": {"H#2": "0.58 0.58 -0.58"}, "changes_of_bonds_with_those_moves": {"H#2–S#3": 1.03, "Na#1–H#2": -1.0}, "direction_of_H#2's_move": "0° from a ⟨111⟩ direction", "isotopes_in_r²SCAN": [{"change": "D in place of H at H#2", "wavenumber_cm⁻¹": 1883, "shift_cm⁻¹": -740.4, "ratio_of_H's_to_D's": 1.393}, {"change": "³⁴S in place of ³²S at S#3", "wavenumber_cm⁻¹": 2622, "shift_cm⁻¹": -2.3}], "anharmonic_in_r²SCAN": {"fundamental_cm⁻¹": 2509, "change_from_the_harmonic_%": -4.4, "first_overtone_cm⁻¹": 4903, "fundamental_with_D_cm⁻¹": 1824, "ratio_of_H's_to_D's": 1.375, "change_in_S#3–H#2_in_Å_and_energy_in_eV": ["-0.292 1.841", "-0.146 0.346", "0.000 0.000", "0.146 0.203", "0.292 0.634", "0.438 1.127"]}, "by_method_with_64_sites_and_one_k_point_cm⁻¹": {"r²SCAN": 2613, "HSE06": 2662, "PBEsol": 2498, "RPBE": 2558, "r²SCAN with harder PAW files at 950 eV": 2608}, "methods'_range_as_%_of_their_mean": 6.4}, {"r²SCAN_wavenumber_cm⁻¹": 519, "degeneracy": 2, "split_in_this_cell_into_cm⁻¹": [521, 518], "lies": "48% above the host's phonon bands", "motion": "H#2 moves across its bond to S#3: a bend, or wag.", "shares_of_its_kinetic_energy": {"H#2": 0.9, "S#3": 0.07}, "isotopes_in_r²SCAN": [{"change": "D in place of H at H#2", "no_value": "It then mixes with other modes, or no longer counts as local."}], "by_method_with_64_sites_and_one_k_point_cm⁻¹": {"r²SCAN": 506, "HSE06": 517, "PBEsol": 483, "RPBE": 493, "r²SCAN with harder PAW files at 950 eV": 516}, "methods'_range_as_%_of_their_mean": 6.9}, {"r²SCAN_wavenumber_cm⁻¹": 381, "degeneracy": 2, "split_in_this_cell_into_cm⁻¹": [381, 381], "lies": "8% above the host's phonon bands", "shares_of_its_kinetic_energy": {"Na#1": 0.24, "S#6": 0.2, "S#5": 0.2, "S#4": 0.2}, "by_method_with_64_sites_and_one_k_point_cm⁻¹": {"r²SCAN": 388, "HSE06": 385, "PBEsol": 372, "RPBE": 383, "r²SCAN with harder PAW files at 950 eV": 386}, "methods'_range_as_%_of_their_mean": 4.2}, {"r²SCAN_wavenumber_cm⁻¹": 363, "degeneracy": 1, "lies": "3% above the host's phonon bands, but so near them that the longest longitudinal optical waves, which the cell lacks, may reach it", "motion": "It's mostly a motion of other atoms, with under a tenth of its kinetic energy on H#2 and Na#1.", "shares_of_its_kinetic_energy": {"S#4": 0.23, "S#5": 0.23, "S#6": 0.22, "Na#1": 0.02}, "moves_for_a_longest_of_1": {"Na#1": "0.21 0.22 -0.22", "S#4": "-0.17 -0.15 0.97", "S#5": "-0.16 -0.97 0.15", "S#6": "-0.96 -0.17 0.14", "Zn#7": "0.11 0.02 -0.02", "Zn#8": "0.03 0.11 -0.03", "Zn#9": "0.03 0.03 -0.11", "S#10": "0.08 0.09 -0.24", "S#11": "0.09 0.24 -0.09", "S#12": "0.25 0.09 -0.09", "Zn#13": "0.12 0.07 0.08", "Zn#14": "0.12 -0.08 -0.07", "Zn#15": "0.07 0.12 0.08", "Zn#17": "-0.08 0.12 -0.07"}, "changes_of_bonds_with_those_moves": {"Na#1–S#5": 1.0, "Na#1–S#4": 1.01, "Na#1–S#6": 0.98, "Na#1–H#2": 0.35, "Na#1–Zn#8": -0.21, "Na#1–Zn#9": -0.2, "Na#1–Zn#7": -0.22}}, {"r²SCAN_wavenumber_cm⁻¹": 265, "degeneracy": 2, "split_in_this_cell_into_cm⁻¹": [265, 265], "lies": "in the gap between the host's phonon bands, from 219 to 274 cm⁻¹", "shares_of_its_kinetic_energy": {"Na#1": 0.29, "S#4": 0.14, "S#6": 0.14, "S#5": 0.14, "Zn#9": 0.04, "Zn#7": 0.04, "Zn#8": 0.04}}, {"r²SCAN_wavenumber_cm⁻¹": 255, "degeneracy": 2, "split_in_this_cell_into_cm⁻¹": [255, 255], "lies": "in the gap between the host's phonon bands, from 219 to 274 cm⁻¹", "motion": "It's mostly a motion of other atoms, with under a tenth of its kinetic energy on H#2 and Na#1.", "shares_of_its_kinetic_energy": {"S#3": 0.63, "Zn#16": 0.06, "H#2": 0.06}, "isotopes_in_r²SCAN": [{"change": "D in place of H at H#2", "wavenumber_cm⁻¹": 246, "shift_cm⁻¹": -8.6, "ratio_of_H's_to_D's": 1.035}]}, {"r²SCAN_wavenumber_cm⁻¹": 253, "degeneracy": 1, "lies": "in the gap between the host's phonon bands, from 219 to 274 cm⁻¹", "motion": "It's mostly a motion of other atoms, with under a tenth of its kinetic energy on H#2 and Na#1.", "shares_of_its_kinetic_energy": {"S#6": 0.18, "S#4": 0.17, "S#5": 0.17, "Na#1": 0.08, "Zn#7": 0.07, "Zn#9": 0.07, "Zn#8": 0.07}, "moves_for_a_longest_of_1": {"Na#1": "0.46 0.49 -0.46", "H#2": "-0.12 0.05 0.15", "S#3": "-0.10 0.00 0.11", "S#4": "0.69 0.69 0.18", "S#5": "0.69 -0.17 -0.69", "S#6": "-0.18 0.69 -0.70", "Zn#7": "-0.14 -0.31 0.31", "Zn#8": "-0.31 -0.14 0.30", "Zn#9": "-0.31 -0.31 0.14", "Zn#13": "0.03 0.00 0.11", "Zn#14": "0.03 -0.12 -0.01", "Zn#15": "0.01 0.03 0.12", "Zn#17": "-0.11 0.03 -0.01"}, "changes_of_bonds_with_those_moves": {"Na#1–S#5": 0.72, "Na#1–S#4": 0.7, "Na#1–S#6": 0.7, "Na#1–H#2": 0.94, "Na#1–Zn#8": -0.75, "Na#1–Zn#9": -0.79, "Na#1–Zn#7": -0.79, "Na#1–S#12": -0.59, "Na#1–S#10": -0.59, "Na#1–S#11": -0.61}}, {"r²SCAN_wavenumber_cm⁻¹": 226, "degeneracy": 2, "split_in_this_cell_into_cm⁻¹": [226, 226], "lies": "in the gap between the host's phonon bands, from 219 to 274 cm⁻¹", "shares_of_its_kinetic_energy": {"Na#1": 0.12, "Zn#8": 0.06, "S#4": 0.06, "S#5": 0.06, "S#6": 0.06, "Zn#7": 0.06, "Zn#9": 0.06, "Zn#17": 0.06, "Zn#13": 0.05, "Zn#14": 0.05, "Zn#15": 0.05}}], "light_atoms_in_r²SCAN": [{"atom": "H#2", "neighbours_Å": {"S#3": 1.349}, "principal_axes": [{"axis": "-0.58 -0.58 0.58", "force_constant_eV/Å²": 24.8, "own_wavenumber_cm⁻¹": 2585, "quartiles_cm⁻¹": [2620, 2620, 2620]}, {"axis": "-0.76 0.64 -0.12", "force_constant_eV/Å²": 0.93, "own_wavenumber_cm⁻¹": 501, "quartiles_cm⁻¹": [520, 520, 520]}, {"axis": "0.30 0.51 0.81", "force_constant_eV/Å²": 0.92, "own_wavenumber_cm⁻¹": 497, "quartiles_cm⁻¹": [520, 520, 520]}], "harmonic_zero_point_energy_saved_by_D_meV": 64}, {"atom": "Na#1", "neighbours_Å": {"S#5": 2.528, "S#4": 2.528, "S#6": 2.528, "H#2": 2.752, "Zn#8": 2.806, "Zn#9": 2.806, "Zn#7": 2.806, "S#12": 3.098, "S#10": 3.098, "S#11": 3.098}, "principal_axes": [{"axis": "0.23 0.56 0.79", "force_constant_eV/Å²": 6.56, "own_wavenumber_cm⁻¹": 279, "quartiles_cm⁻¹": [230, 260, 350]}, {"axis": "0.78 -0.59 0.20", "force_constant_eV/Å²": 6.53, "own_wavenumber_cm⁻¹": 278, "quartiles_cm⁻¹": [230, 260, 350]}, {"axis": "0.58 0.58 -0.58", "force_constant_eV/Å²": 2.24, "own_wavenumber_cm⁻¹": 163, "quartiles_cm⁻¹": [90, 130, 180]}]}], "bonds_by_method_with_64_sites_and_one_k_point_Å": {"H#2–S#3": {"r²SCAN": 1.351, "HSE06": 1.346, "PBEsol": 1.367, "RPBE": 1.357, "r²SCAN with harder PAW files at 950 eV": 1.347}, "mean from Na#1 to S#5, S#4 and S#6": {"r²SCAN": 2.528, "HSE06": 2.517, "PBEsol": 2.527, "RPBE": 2.525, "r²SCAN with harder PAW files at 950 eV": 2.528}}, "host_crystal": {"primitive_cell_Å": ["2.6951 -2.6951 0.0000", "-2.6951 0.0000 -2.6951", "2.6951 2.6951 0.0000"], "supercell_matrices": {"64 sites": [[-2, 0, 2], [-2, 0, -2], [-2, -4, -2]]}}, "run_times": ["r²SCAN relaxation, force constants and local modes, in VASP, in the small cell, on a 2×2×2 k-mesh (65 atoms): 8,137 s on 32 vCPUs (AMD EPYC).", "r²SCAN relaxation and displacements, in VASP, in the small cell (65 atoms): 836 s on 16 vCPUs (Intel Xeon).", "HSE06 relaxation and displacements, in VASP, in the small cell (65 atoms): 2,690 s on 32 vCPUs (AMD EPYC).", "PBEsol relaxation and displacements, in VASP, in the small cell (65 atoms): 906 s on 16 vCPUs (AMD EPYC).", "RPBE relaxation and displacements, in VASP, in the small cell (65 atoms): 925 s on 16 vCPUs (AMD EPYC).", "r²SCAN relaxation and displacements, in VASP, in the small cell, with harder PAW files at 950 eV, begun again by direct minimisation as density mixing had failed (65 atoms): 6,528 s on 16 vCPUs (AMD EPYC).", "r²SCAN single point at another spin, in VASP, in the small cell (65 atoms): 260 s on 16 vCPUs (AMD EPYC)."]}